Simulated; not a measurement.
{"material": "P-4m2 Ga₂AsP(100) [zincblende (110)] on I-42d CuGaSe₂(110)", "family": "junctions of semiconductors and insulators", "design": {"substrate": "CuGaSe2", "film": "Ga2AsP", "fit": 1}, "method": "One abrupt interface between two stoichiometric slabs in vacuum, at 0 K, with the film strained to the substrate. Indices are on the axes of each space group's standard setting. Each crystal was relaxed beforehand in r²SCAN+rVV10 in VASP. The learned potential PET-MAD ranked its faces and endings, and with D3 chose the arrangement, and but for magnetic metals and some other magnets set the film's thinning and inner displacements and each slab's far face, which DFT holds as they are. r²SCAN+rVV10 in our DFT code (PAW, 480 eV, dipole correction) relaxed up to 6 Å on each side of the interface, and the same atoms of each slab alone, for up to three pairs of endings. The values are those of the pair with the highest work of separation less the cost of its two cuts, which is the potential's less what the bare slabs gain in DFT. Band edges are those of the unstrained bulk crystals in HSE06, plus any spin–orbit shift from r²SCAN in VASP, lined up by the atoms' potentials in each slab's middle, and followed to the interface along any field there.", "check_against_measurements": {"summary": "The valence offsets were compared with published measurements on 103 pairs, whatever face was measured, and the conduction offsets on 40, many of them derived from measured gaps. They were 0.91 and 0.93 eV off (root mean square). Half of the valence offsets were within 0.38 eV, but 19 missed by over 1 eV, and the worst by 3.9 eV. Sorted afterwards, those with a face that is said to be made neutral by a partly filled plane, or with a warning of a field, did no better than predicting no change, and those with a gap of over 6 eV were about 1.2 eV off. The work and the dipole are unchecked. About a fifth of the library was added after this comparison: most of its magnets, ordered alloys and semimetals, every crystal of over 24 atoms, and those with Pr, Nd or a noble gas.", "properties": {"valence offset": {"bar": "missed, with a mean error in a change of 0.92 eV, against a bar of 0.35 and 1.76 for predicting no change", "least_change_taken_as_resolved": "0.95 eV"}, "conduction offset": {"bar": "missed, with a mean error in a change of 0.70 eV, against a bar of 0.35 and 1.42 for predicting no change", "least_change_taken_as_resolved": "0.95 eV"}}}, "known_limit": "Our DFT code often warns that a k-mesh, which is shifted off Γ, lacks the crystal's symmetry. For 107 bulk crystals with that warning, the HSE06 gaps were within 0.1 eV of VASP's. Its effect on the slabs is untested.", "warnings": ["Under this face, Ga₂AsP's ordered cell has planes with unlike shares of As and P, where a random alloy's are alike. So its bare levels and the values belong to this ordering and ending, and needn't be the alloy's.", "Ga₂AsP is a small ordered cell, which stands for a crystal whose mixed atoms are usually disordered. Its gap and band edges may differ from a random one's by a few tenths of an eV.", "Nothing tests how far the two crystals would react in time, or whether this interface could be grown. Other faces, endings or oxygen contents can give very different values."], "substrate": {"formula": "CuGaSe2", "space_group": "I-42d", "lattice_lengths_A": [5.594, 5.594, 11.04], "face": "(110)", "cells_in_the_ending": 1, "outer_planes_before_relaxing": "CuGaSe₂, CuGaSe₂ at 2.0 Å", "on_the_relaxed_bare_face": "each element's outermost atom lies at a depth of 0.0 Å for Se, 0.9 Å for Ga and 0.9 Å for Cu", "hse06_gap_eV": 1.36, "r2scan_rvv10_gap_without_spin_orbit_coupling_eV": 0.59, "spin_orbit_coupling_included": true, "bare_ionisation_energy_eV": 5.59, "bare_electron_affinity_eV": 4.23}, "film": {"formula": "Ga2AsP", "space_group": "P-4m2", "lattice_lengths_A": [3.912, 3.912, 5.561], "face": "(100)", "cells_in_the_ending": 1, "outer_planes_before_relaxing": "GaP, GaAs at 2.0 Å", "on_the_relaxed_bare_face": "each element's outermost atom lies at a depth of 0.0 Å for P, 0.5 Å for Ga and 2.1 Å for As", "note": "The lattice lengths are the unstrained crystal's, and the bare levels the strained film's.", "hse06_gap_eV": 1.76, "r2scan_rvv10_gap_without_spin_orbit_coupling_eV": 1.45, "spin_orbit_coupling_included": true, "bare_ionisation_energy_eV": 5.4, "bare_electron_affinity_eV": 3.64}, "fit": "2 cells of Ga₂AsP(100) on 1 of CuGaSe₂(110), with [01-1] along [1-11], in 43.7 Å² and 96 atoms; the film is strained by +1.1% and −0.7% in the plane and +0.2% along its normal", "values": {"valence_offset_eV": 0.16, "conduction_offset_eV": 0.55, "work_of_separation_J_per_m2": 1.56, "shortest_distance_across_A": 2.21, "interface_dipole_eV": -0.04, "alignment": "staggered (type II), with the lower conduction edge in CuGaSe₂ and the higher valence edge in Ga₂AsP"}, "standard_errors": {}, "definitions": {"valence_offset_eV": "The film's valence edge less the substrate's.", "conduction_offset_eV": "The film's conduction edge less the substrate's.", "work_of_separation_J_per_m2": "The energy to part the interface into two relaxed slabs, with the film still strained.", "shortest_distance_across_A": "The shortest distance between an atom of the substrate and one of the film.", "interface_dipole_eV": "How far joining raises the film's levels against the substrate's, from where a common vacuum level puts them."}, "search": ["the learned potential PET-MAD, with D3's dispersion, relaxed 64 placings of 2 pairs of endings, and has a work of separation of 1.52 J/m² for this one", "CuGaSe₂ ends, before relaxing and in one cell of its face, in CuGaSe₂, CuGaSe₂ at 2.0 Å", "Ga₂AsP ends, before relaxing and in one cell of its face, in GaP, GaAs at 2.0 Å", "Ga₂AsP's indices are on its ordered cell's axes, and its (100) is the (110) face of its parent zincblende"], "other_endings": ["in the same DFT with Ga₂AsP ending in GaAs, GaP at 2.0 Å, which ranks 0.21 J/m² behind: valence offset +0.13 eV, conduction offset +0.53 eV, dipole −0.06 eV and work of separation 1.35 J/m², with a bare ionisation energy of 5.40 eV for Ga₂AsP and As–Cu nearest across (its joined cell's furthest atom, of Ga, moved 0.18 Å)"], "bonding": "shortest distance across 2.21 Å (P–Cu, the film's atom first); contacts within 1.17 times their covalent radii and 0.7 Å of both atoms' shortest: P–Cu 2.3 per nm² at 2.21 Å, P–Ga 2.3 per nm² at 2.35 Å, Ga–Se 4.6 per nm² at 2.45–2.51 Å", "structure": {"cell_A": [[6.791, 0.0, 0.0], [-2.183, 6.431, 0.0], [0.0, 0.0, 60.48]], "symbols": "Se Cu Ga Se Se Cu Ga Se Se Cu Ga Se Se Cu Ga Se Se Cu Ga Se Se Cu Ga Se Se Cu Ga Se Se Cu Ga Se Se Cu Ga Se Se Cu Ga Se Se Cu Ga Se Se Cu Ga Se Ga As Ga P Ga As Ga P Ga As Ga P Ga As Ga P Ga As Ga P Ga As Ga P Ga As Ga P Ga As Ga P Ga As Ga P Ga As Ga P Ga As Ga P Ga As Ga P", "substrate_atoms": 48, "positions_from_the_learned_potential_A": [[-1.15, 5.7, 7.66], [5.3, 3.41, 8.26], [3.08, 0.39, 8.23], [3.39, 2.47, 7.31], [0.1, 2.42, 9.67], [2.5, 3.03, 9.46], [6.72, 0.0, 9.65], [2.31, 5.52, 9.66], [3.44, 2.4, 11.6], [1.21, 6.42, 11.61], [-1.07, 3.23, 11.62], [-1.07, 5.65, 11.64], [2.34, 5.64, 13.59], [6.79, 0.0, 13.6], [2.3, 3.22, 13.6], [0.02, 2.4, 13.62], [-1.07, 5.61, 15.57], [5.7, 3.22, 15.58], [3.4, 0.0, 15.58], [3.43, 2.42, 15.6], [0.04, 2.42, 17.54], [2.3, 3.22, 17.56], [6.79, 0.0, 17.56], [2.33, 5.61, 17.57], [3.42, 2.4, 19.52], [3.4, 0.0, 19.54], [5.7, 3.22, 19.54], [-1.05, 5.64, 19.55], [2.34, 5.64, 21.5], [6.79, 0.0, 21.51], [2.3, 3.22, 21.51], [0.02, 2.4, 21.53], [-1.07, 5.61, 23.48], [5.7, 3.22, 23.49], [3.4, 0.0, 23.49], [3.43, 2.42, 23.51], [0.04, 2.43, 25.46], [2.31, 3.21, 25.48], [4.6, 6.43, 25.46], [2.33, 5.61, 25.47], [3.41, 2.39, 27.45], [1.21, 6.42, 27.42], [5.68, 3.23, 27.42], [-1.06, 5.65, 27.45], [2.35, 5.63, 29.36], [-2.13, 6.32, 29.53], [2.42, 3.24, 29.52], [0.08, 2.35, 29.38], [6.58, 0.15, 52.44], [-0.01, 2.44, 53.17], [-1.03, 3.17, 51.04], [-0.96, 5.55, 50.9], [-2.07, 6.34, 48.95], [0.1, 2.35, 49.0], [-1.04, 3.16, 47.02], [-0.96, 5.55, 47.02], [-2.05, 6.35, 45.06], [0.14, 2.35, 45.06], [-1.04, 3.16, 43.1], [-0.96, 5.55, 43.1], [-2.05, 6.35, 41.14], [0.14, 2.35, 41.14], [-1.04, 3.16, 39.18], [-0.96, 5.55, 39.18], [-2.05, 6.35, 37.22], [0.14, 2.35, 37.22], [-1.03, 3.18, 35.26], [-0.95, 5.56, 35.28], [-2.02, 6.31, 33.3], [0.14, 2.32, 33.3], [-1.06, 3.28, 31.42], [-1.02, 5.61, 31.31], [2.09, 3.37, 52.44], [2.29, 5.66, 53.17], [1.27, 6.38, 51.04], [3.52, 2.34, 50.9], [2.41, 3.13, 48.95], [2.4, 5.57, 49.0], [1.27, 6.38, 47.02], [3.52, 2.33, 47.02], [2.44, 3.13, 45.06], [2.44, 5.56, 45.06], [1.27, 6.38, 43.1], [3.52, 2.33, 43.1], [2.44, 3.13, 41.14], [2.44, 5.56, 41.14], [1.27, 6.38, 39.18], [3.52, 2.33, 39.18], [2.44, 3.13, 37.22], [2.44, 5.56, 37.22], [1.27, 6.39, 35.26], [3.53, 2.34, 35.27], [2.43, 3.14, 33.34], [2.45, 5.57, 33.3], [1.19, 6.36, 31.39], [3.52, 2.34, 31.38]], "relaxed_positions_A": [[-1.15, 5.7, 7.66], [5.3, 3.41, 8.26], [3.08, 0.39, 8.23], [3.39, 2.47, 7.31], [0.1, 2.42, 9.67], [2.5, 3.03, 9.46], [6.72, 0.0, 9.65], [2.31, 5.52, 9.66], [3.44, 2.4, 11.6], [1.21, 6.42, 11.61], [-1.07, 3.23, 11.62], [-1.07, 5.65, 11.64], [2.34, 5.64, 13.59], [6.79, 0.0, 13.6], [2.3, 3.22, 13.6], [0.02, 2.4, 13.62], [-1.07, 5.61, 15.57], [5.7, 3.22, 15.58], [3.4, 0.0, 15.58], [3.43, 2.42, 15.6], [0.04, 2.42, 17.54], [2.3, 3.22, 17.56], [6.79, 0.0, 17.56], [2.33, 5.61, 17.57], [3.42, 2.4, 19.52], [3.4, 0.0, 19.54], [5.7, 3.22, 19.54], [-1.05, 5.64, 19.55], [2.34, 5.64, 21.5], [6.79, 0.0, 21.51], [2.3, 3.22, 21.51], [0.02, 2.4, 21.53], [-1.07, 5.61, 23.48], [5.7, 3.22, 23.49], [3.4, 0.0, 23.49], [3.43, 2.42, 23.51], [0.04, 2.43, 25.45], [2.31, 3.21, 25.48], [4.6, 6.43, 25.46], [2.32, 5.61, 25.47], [3.41, 2.39, 27.45], [1.2, 6.42, 27.42], [5.68, 3.23, 27.42], [-1.06, 5.65, 27.46], [2.36, 5.64, 29.36], [-2.13, 6.33, 29.54], [2.41, 3.24, 29.51], [0.08, 2.35, 29.39], [6.58, 0.15, 52.45], [-0.01, 2.44, 53.18], [-1.03, 3.16, 51.05], [-0.96, 5.55, 50.91], [-2.07, 6.34, 48.96], [0.1, 2.35, 49.02], [-1.03, 3.16, 47.03], [-0.96, 5.54, 47.03], [-2.04, 6.34, 45.07], [0.14, 2.34, 45.07], [-1.03, 3.16, 43.11], [-0.96, 5.54, 43.11], [-2.04, 6.34, 41.15], [0.14, 2.34, 41.15], [-1.03, 3.16, 39.19], [-0.96, 5.54, 39.19], [-2.04, 6.34, 37.23], [0.14, 2.34, 37.23], [-1.03, 3.18, 35.26], [-0.95, 5.55, 35.28], [-2.02, 6.31, 33.31], [0.13, 2.32, 33.3], [-1.07, 3.28, 31.41], [-1.02, 5.61, 31.31], [2.1, 3.36, 52.45], [2.3, 5.65, 53.18], [1.27, 6.38, 51.05], [3.53, 2.33, 50.91], [2.42, 3.12, 48.96], [2.41, 5.56, 49.02], [1.27, 6.37, 47.03], [3.53, 2.33, 47.03], [2.44, 3.13, 45.07], [2.44, 5.56, 45.07], [1.27, 6.37, 43.11], [3.53, 2.33, 43.11], [2.44, 3.13, 41.15], [2.44, 5.56, 41.15], [1.27, 6.37, 39.19], [3.53, 2.33, 39.19], [2.44, 3.13, 37.23], [2.44, 5.56, 37.23], [1.27, 6.39, 35.27], [3.53, 2.34, 35.27], [2.43, 3.14, 33.33], [2.45, 5.57, 33.3], [1.19, 6.36, 31.38], [3.52, 2.33, 31.37]], "largest_force_eV_per_A": 0.009}, "run_times": ["structure search with the learned potential PET-MAD and D3 (96 atoms): 204 s on 16 vCPUs (AMD EPYC).", "r²SCAN+rVV10 potentials and edges of a bulk crystal in our DFT code, 2 runs (4 to 8 atoms): 7 s each on 16 vCPUs (AMD EPYC, Intel Xeon).", "HSE06 band edges of a bulk crystal in our DFT code, 2 runs (4 to 8 atoms): 6 to 14 s each on 16 vCPUs (AMD EPYC).", "r²SCAN+rVV10 relaxation of a slab in our DFT code, 5 runs (48 to 96 atoms): 42 to 466 s each on 16 vCPUs (AMD EPYC, Intel Xeon).", "r²SCAN+rVV10 single point of a slab in our DFT code, 5 runs (48 to 96 atoms): 40 to 238 s each on 16 vCPUs (AMD EPYC, Intel Xeon)."]}